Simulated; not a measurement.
{"formula": "CaLa3Rh4O12", "space_group": "Pm", "property": "Bader charges", "method": {"name": "r²SCAN, with Bader's analysis of the density", "program": "our DFT code", "known_error": "In our tests on over 100 crystals, our DFT code's and VASP's mean charges of an element differed by 0.01 e in the median, and by about 0.3 e at most, in perchlorates, where our DFT code's match a calculation with all the electrons."}, "notes": ["Sites are numbered by element in the order of the structure's list, and are given only where an element's atoms differ by 0.05 e or more.", "A Bader charge is not an oxidation state: in a salt it's usually smaller, and in an alloy it also counts how the atoms share the space.", "Our own script averages the atoms' charges, and gives any maximum of the density on a bond between two like atoms of a non-metal or metalloid to those atoms.", "Electrons between the atoms, as in an electride, count as an atom's unless the density has a maximum there.", "The remaining notes are on the crystal's structure and ground state.", "Without a U, r²SCAN can turn an insulating oxide or halide with moments into a metal.", "r²SCAN can give a metal moments that are too large, or that the real one lacks, and can choose the wrong order."], "caution": "The crystal's structure or ground state is in some doubt; see the notes after the results.", "values": {"mean_charges_e": {"Ca": 1.61, "La": 2.16, "Rh": 1.39, "O": -1.14}, "charges_of_unlike_sites_e": {"O1": -1.09, "O2": -1.1, "O3": -1.15, "O4": -1.16, "O5": -1.14, "O6": -1.15, "O7": -1.14, "O8": -1.14}, "mean_basin_volumes_Å3": {"Ca": 11.5, "La": 16.9, "Rh": 11.5, "O": 11.4}}, "structure": {"cell": {"a": 5.471, "b": 7.823, "c": 5.718, "beta": 89.96}, "sites": [["Ca", "1a", 0.0006, 0, -0.0016], ["La", "1a", 0.4655, 0, 0.5021], ["La", "1b", 0.495, 0.5, 0.6189], ["La", "1b", 0.967, 0.5, 0.1155], ["Rh", "2c", 0.4816, 0.245, 0.0611], ["Rh", "2c", 0.9814, 0.2457, 0.5613], ["O", "1a", 0.5884, 0, 0.0882], ["O", "1a", 0.888, 0, 0.603], ["O", "1b", 0.0697, 0.5, 0.5328], ["O", "1b", 0.3907, 0.5, 0.039], ["O", "2c", 0.1735, 0.1975, 0.2573], ["O", "2c", 0.2878, 0.205, 0.7601], ["O", "2c", 0.6776, 0.295, 0.3597], ["O", "2c", 0.7806, 0.3001, 0.8556]], "relaxed_in": "r²SCAN", "starting_structure": "a guess, made by putting other elements into another crystal's structure, and relaxing or resizing it with learned potentials"}, "ground_state": {"method": "r²SCAN", "program": "our DFT code", "energy_above_hull_meV_per_atom": 5, "magnetic_order": "ferromagnetic", "kind_of_order_is_decided_in_this_method": false}, "notes_on_the_results": {"notes": ["The remaining notes are on the crystal's structure and ground state.", "The magnetic order is undecided, since the lowest states are too close to rank with confidence.", "The ground state's Fermi level lies about 0.3 eV below a gap of about 0.6 eV, with 1 hole between them for every 20 atoms."]}, "run_times": {"this_property": ["Our DFT code, r²SCAN single point with Bader charges (20 atoms, 400 k-points, spin-polarised): 2.5 min on 16 vCPUs (AMD EPYC)."]}}